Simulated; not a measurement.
{"formula": "CsCm(SeO4)2", "space_group": "P-3", "property": "orbital make-up of the electronic states", "method": {"name": "r²SCAN, with Löwdin's projections of the states", "program": "our DFT code", "known_error": "In our tests on 61 crystals, our DFT code and VASP agreed within 0.05 eV on a centre and 1 point on a share nine times in ten, but another choice of orbitals often changes a share by 10 to 60% of itself, and typically moves a centre by 0.1 eV, or by 0.3 for an early metal's d and 0.7 for a metal's p."}, "notes": ["Our DFT code projects the states on free atoms' orbitals, made orthogonal by Löwdin's method, and our own script averages over energy, so counts and shares are approximate.", "A shell's centre is the mean energy of the middle 80% of its filled states, over all its element's atoms, and its marks are the means around their 10% and 90% points. Its count includes its share of the bonds, so a formally empty shell has one too.", "What a shell has below the lowest energy that is counted, as in the 2s bands of N, O and F, is left out, so its count can be short.", "Energies are from the valence-band top, and states are counted down to −12 eV, or −17 for Cs 5p. A shell may have gaps between its marks, so its centre is a mean and needn't be a level. Weight in a distant band can pull a mark far out, and the centre too.", "In reality the 5f states of Cm are much changed by spin–orbit coupling and by correlation, which are left out, so their figures are only a rough guide.", "The shares of the highest filled and the lowest empty state are means over any states that are degenerate with them. Those within 0.3 eV can differ, since a flatter band nearby can outweigh that state.", "The empty d shell of Cs isn't projected on, so the other atoms' shares take in part of that weight.", "The d shell of Cm is wide enough to take in part of the neighbours' states, so its weight in the filled states can be too high.", "These states are calculated without spin–orbit coupling, which would split Cs 5p and Se 4p.", "The remaining notes are on the crystal's structure and ground state.", "Nearly all the compounds of Cm from which the hull is built are copies of like elements' compounds, so a missing competing phase is likelier than usual.", "The gap in r²SCAN is typically 20 to 30% too narrow, by our tests.", "With spin–orbit coupling a gap in r²SCAN is usually too narrow, so it needn't be nearer the real one than the gap without.", "r²SCAN can choose the wrong magnetic order, or give one to a crystal that really has none."], "caution": "Some of these results are doubtful; see the notes after them.", "structure": {"cell": {"a": 5.518, "c": 9.03}, "sites": [["Cs", "1a", 0, 0, 0], ["Cm", "1b", 0, 0, 0.5], ["Se", "2d", "1/3", "2/3", 0.2752], ["O", "2d", "1/3", "2/3", 0.0962], ["O", "6g", 0.0809, 0.365, 0.3401]], "relaxed_in": "r²SCAN", "starting_structure": "a guess, made by putting other elements into another crystal's structure, with its cell estimated from like compounds, by learned potentials and a fit to DFT's volumes"}, "values": {"filled_shells": {"Cs 5p": {"electrons_per_atom": 6.0, "centre_eV": -5.94, "lower_mark_eV": -6.2, "upper_mark_eV": -5.4}, "Cm 6d": {"electrons_per_atom": 1.1, "centre_eV": -3.79, "lower_mark_eV": -8.0, "upper_mark_eV": -1.6}, "Cm 5f": {"electrons_per_atom": 7.1, "centre_eV": -0.59, "lower_mark_eV": -1.9, "upper_mark_eV": -0.1}, "Se 4p": {"electrons_per_atom": 1.4, "centre_eV": -5.73, "lower_mark_eV": -6.4, "upper_mark_eV": -4.0}, "O 2p": {"electrons_per_atom": 4.9, "centre_eV": -2.58, "lower_mark_eV": -6.2, "upper_mark_eV": -0.9}}, "shares_within_0.3_eV_of_the_valence_band_top_percent": {"Cm 5f": 68, "O 2p": 30, "the rest": 2}, "shares_within_0.3_eV_of_the_conduction_band_bottom_percent": {"O 2p": 24, "Cm 5f": 11, "Se 4p": 1, "the rest": 64}, "shares_of_the_highest_filled_state_percent": {"Cm 5f": 61, "O 2p": 38, "the rest": 1}, "shares_of_the_lowest_empty_state_percent": {"O 2p": 23, "the rest": 76}}, "ground_state": {"method": "r²SCAN", "program": "our DFT code", "energy_above_hull_meV_per_atom": 0, "magnetic_order": "antiferromagnetic", "kind_of_order_is_decided_in_this_method": false}, "notes_on_the_results": {"notes": ["The highest energy at which Cs 5p holds most of the states is −5.82 eV, with no empty range between that and the next filled states.", "The rest of the states lies in shells that aren't named, such as most elements' outer s, or in no orbital, as between the atoms. At the conduction-band bottom it is so large that the named shells are a poor description. Most metals' empty p shells aren't projected on, so their neighbours' counts and shares take in part of that weight.", "The remaining notes are on the crystal's structure and ground state.", "The magnetic order is undecided, since the lowest states are too close to rank with confidence.", "The gap depends on the order: in r²SCAN and on the same k-points, another state, with a net moment of 7.0 μB per formula unit, has a gap that is 0.13 eV narrower."]}, "run_times": {"this_property": ["Our DFT code, r²SCAN single point with density of states (24 atoms, 45 k-points, 360-point k-mesh for the density of states, spin-polarised): 3.9 min on 16 vCPUs (Intel Xeon)."]}}